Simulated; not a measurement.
{"property": "local vibrational modes of a defect", "host": "zinc-blende GaAs", "formula": "GaAs", "defect": "S on a site of As paired with a vacancy of Ga", "symbol": "S_As–v_Ga", "charge": "-1", "method": "Plane-wave PAW DFT in VASP 6.6.1, in the meta-GGA r²SCAN, was to relax the defect in a supercell, of 64 sites with a 2×2×2 k-mesh, and find its modes by finite displacements. The form and spin that it starts from were the lowest at this charge in HSE06, in a search of many sites, shapes and spins in our DFT code, on an earlier build, in which this charge is stable for some Fermi levels. That leaves out states whose carrier spreads into the host's bands. Such a search misses a lower form in about 4% of cases.", "no_result_in_r²SCAN_in_that_cell": "Its highest filled level and its lowest empty one nearly coincide. So it has no wavenumbers here, which doesn't show that the real defect lacks local modes.", "run_times": ["r²SCAN relaxation, force constants and local modes, in VASP, with no result: 2,357 s on 32 vCPUs (AMD EPYC)."]}